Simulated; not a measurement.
{"property": "energy of slip along a plane", "host": "TiGe2", "host_structure": "C54", "slip": "slip by [0 1 0] on (0 0 1)", "series": ["The slip by [0 1 0] on (0 0 1) in C54 crystals", "Slip in C54 TiGe2"], "definition": "It's the generalised stacking-fault energy: the excess over the perfect crystal, for each unit of area, as the crystal above a plane slips on that below. Its highest value is the unstable fault energy, and isn't a dislocation's Peierls barrier. On the straight path the atoms and the cell relax only along the normal. Its second half mirrors its first. On the free path they also relax sideways, at right angles to the vector. No atom relaxes along the vector, and the plane keeps its smallest cell, so a lower route may exist. This slip was chosen for its wide gap and short vector, and needn't be one that the crystal uses. Where the plane has unlike gaps between its layers of atoms, the curve is for one of them, which the structure shows.", "method": "r²SCAN, with plane waves and PAW, in a leaning periodic cell of 30 atoms with no vacuum, and one slip plane in its 22 Å. The learned potential PET-MAD mapped 187 shifts, up to 1.8 Å to either side of the straight path. Its lowest route gave the free path's starts. The plane waves faded out smoothly about a cutoff of 360 eV, with Gaussian smearing of 0.2 eV, and energies are taken to zero width. It was relaxed on 7×7×2 k-points, and its energy is on 11×11×2. The DFT code's search for lower electronic states ran on each final structure, and included magnetic ones. PBEsol, RPBE and LDA repeated the highest points as single points on r²SCAN's structures, at 330, 330 and 330 eV. The structures were scaled by 0.994 for PBEsol, 1.016 for RPBE and 0.985 for LDA, which brings the pure host to that functional's own volume. There is no spin–orbit coupling, and no vibration or temperature. Neighbours are listed out to 3.20 Å, or to 1.22 times the nearest one's distance if that is more.", "known_errors": "The energy of slip hasn't been checked against measurements. Cells half as long again moved six curves' tops by 0.3% on average. A search on a wider grid, with about four times the points, found no lower unbroken path for any of 20 curves drawn at random.", "geometry_r2SCAN": {"vector_in_the_printed_cells_ang": [2.538, -4.347, 0.0], "its_length_ang": 5.033, "gap_between_the_atomic_planes_ang": 2.187}, "straight_path": {"highest_energy_mJ_per_m2": {"r2SCAN": 1602, "PBEsol": 1590, "RPBE": 1342, "LDA": 1671}, "agreement": "The methods agree on the sign. They span 329, or 21% of their mean size.", "its_share_of_the_vector": 0.28, "steepest_slope_r2SCAN_GPa": 17.05, "curve_r2SCAN": {"share_of_the_vector": [0.062, 0.125, 0.188, 0.25, 0.28, 0.312, 0.375, 0.438, 0.5], "energy_mJ_per_m2": [221, 716, 1225, 1554, 1602, 1569, 1353, 1105, 994], "restoring_stress_GPa": [12.77, 16.93, 13.93, 5.56, 0.39, -4.19, -8.2, -6.41, 0.0], "expansion_along_the_normal_ang": [0.04, 0.14, 0.24, 0.35, 0.4, 0.44, 0.42, 0.37, 0.34], "shortest_distance_across_the_plane_ang": ["Ge–Ge 2.51", "Ge–Ge 2.48", "Ge–Ge 2.49", "Ge–Ge 2.53", "Ge–Ge 2.56", "Ge–Ge 2.58", "Ge–Ge 2.59", "Ge–Ge 2.62", "Ge–Ge 2.71"]}, "at_the_highest_point_r2SCAN": {"on_the_coarser_mesh_mJ_per_m2": 1594, "nearest_inequivalent_atoms": [{"element": "Ge", "height_ang": -1.26, "neighbours_ang": "1 Ti at 2.629, 1 Ge at 2.662, 1 Ti at 2.671, 1 Ti at 2.862, 2 Ge at 2.886, 1 Ge at 2.898, 2 Ti at 2.905", "bader_charge_e": -0.77}, {"element": "Ge", "height_ang": 1.19, "neighbours_ang": "1 Ge at 2.557, 1 Ti at 2.680, 1 Ge at 2.685, 1 Ti at 2.863, 2 Ge at 2.886, 1 Ge at 2.898, 2 Ti at 2.905", "bader_charge_e": -0.45}, {"element": "Ge", "height_ang": 1.2, "neighbours_ang": "1 Ti at 2.629, 1 Ge at 2.662, 1 Ti at 2.671, 1 Ti at 2.862, 2 Ge at 2.886, 1 Ge at 2.898, 2 Ti at 2.905", "bader_charge_e": -0.77}, {"element": "Ti", "height_ang": 1.26, "neighbours_ang": "1 Ge at 2.597, 1 Ge at 2.611, 1 Ge at 2.629, 2 Ge at 2.862, 4 Ge at 2.905", "bader_charge_e": 1.26}, {"element": "Ge", "height_ang": 3.42, "neighbours_ang": "1 Ti at 2.597, 1 Ti at 2.643, 1 Ge at 2.654, 1 Ge at 2.662, 1 Ti at 2.862, 2 Ge at 2.886, 1 Ge at 2.898, 2 Ti at 2.904", "bader_charge_e": -0.62}, {"element": "Ti", "height_ang": 3.45, "neighbours_ang": "1 Ge at 2.619, 1 Ge at 2.625, 1 Ge at 2.671, 1 Ge at 2.680, 2 Ge at 2.862, 4 Ge at 2.904", "bader_charge_e": 1.26}], "cell_ang": [[4.992, 0.0, 0.0], [2.454, 4.347, 0.0], [-0.558, 0.956, 22.275]], "atoms_ang": ["Ti 1.227 2.173 0.915", "Ge 3.698 3.616 0.921", "Ge 3.747 0.731 0.922", "Ti 3.723 2.173 3.105", "Ge 1.251 0.731 3.110", "Ge 6.194 3.616 3.104", "Ti 4.950 4.347 5.296", "Ge 4.967 1.443 5.302", "Ge 2.478 2.904 5.319", "Ti 2.454 4.347 7.479", "Ge 4.974 2.904 7.554", "Ge 2.471 1.443 7.544", "Ti 1.938 0.956 10.072", "Ge 4.409 2.399 9.997", "Ge 1.920 3.860 10.007", "Ti 4.433 0.956 12.255", "Ge 4.416 3.860 12.249", "Ge 1.913 2.399 12.232", "Ti 5.660 3.130 14.446", "Ge 3.140 4.573 14.441", "Ge 3.189 1.687 14.447", "Ti 3.165 3.130 16.636", "Ge 0.693 1.687 16.630", "Ge 5.636 4.573 16.629", "Ti 1.938 0.956 18.819", "Ge 4.409 2.399 18.820", "Ge 1.920 3.860 18.820", "Ti 4.433 0.956 21.007", "Ge 4.416 3.860 21.006", "Ge 1.913 2.399 21.005"]}}, "free_path": "It leapt 2.3 Å sideways between two points, past a ridge that wasn't calculated, so it gives no barrier.", "perfect_crystal_r2SCAN": {"space_group": "Fddd (70)", "unstrained_cell_to_which_the_indices_refer": {"a_ang": 8.622, "b_ang": 5.033, "c_ang": 8.748, "alpha": 90.0, "beta": 90.0, "gamma": 90.0}, "bulk_modulus_at_fixed_shape_and_sites_GPa": 125, "atoms": [{"element": "Ti", "neighbours_ang": "4 Ge at 2.620, 2 Ge at 2.862, 4 Ge at 2.904", "bader_charge_e": 1.26}, {"element": "Ge", "neighbours_ang": "2 Ti at 2.620, 2 Ge at 2.630, 1 Ti at 2.862, 2 Ge at 2.886, 1 Ge at 2.898, 2 Ti at 2.904", "bader_charge_e": -0.63}]}, "run_times": ["r²SCAN relaxation of the perfect crystal, in the DFT code (6 atoms): 75 s on 8 vCPUs (AMD EPYC).", "a search of paths of slip on the learned potential PET-MAD (18 atoms): 41 s on 16 vCPUs (AMD EPYC).", "r²SCAN single points of the perfect crystal, in the DFT code (30 atoms): 944 s on 8 vCPUs (Intel Xeon).", "r²SCAN relaxations and single points along a slip, in the DFT code, 26 runs (30 atoms): 256 to 1,136 s each on 16 vCPUs (AMD EPYC, AMD EPYC 9755, Intel Xeon, Intel Xeon 6975P-C, Intel Xeon Platinum 8375C).", "PBEsol search for the perfect crystal's volume, in the DFT code (6 atoms): 48 s on 8 vCPUs (AMD EPYC 9755).", "PBEsol single points on r²SCAN's structures, in the DFT code (30 atoms): 854 s on 16 vCPUs (Intel Xeon).", "RPBE search for the perfect crystal's volume, in the DFT code (6 atoms): 52 s on 8 vCPUs (Intel Xeon).", "RPBE single points on r²SCAN's structures, in the DFT code (30 atoms): 293 s on 16 vCPUs (Intel Xeon).", "LDA search for the perfect crystal's volume, in the DFT code (6 atoms): 84 s on 8 vCPUs (Intel Xeon).", "LDA single points on r²SCAN's structures, in the DFT code (30 atoms): 330 s on 16 vCPUs (Intel Xeon)."]}